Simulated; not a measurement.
{"subject": "Diffusion of Al along the (10-12)[1-210] symmetric tilt boundary of Ru (hcp)", "series": ["Solutes and the host's own atoms diffusing along the (10-12)[1-210] symmetric tilt boundary of Ru (hcp), in which the moving element changes", "Diffusion of Al along grain boundaries of Ru (hcp), in which the boundary changes", "Diffusion of Al along the (10-12)[1-210] symmetric tilt boundary of metals, in which the host changes"], "method": "Plane-wave PAW r²SCAN, at a cutoff of 450 eV, with no spin–orbit coupling, zero-point energy, tunnelling or entropy. The periodic cell has 128 sites and one defect, 8.3 Å from its images. Its size is fixed, as are the atoms at its second boundary, 12.7 Å away. The perfect crystal's cell has 96 sites, and meshes that are about as dense. A learned potential proposed the defect's forms and the hops between them, some of several atoms at once, within about 4.5 Å of the boundary. An optimiser of ours then relaxed on r²SCAN's forces the forms that might be lowest, and the forms and saddles of the lowest routes, aiming at 0.03 eV/Å, on 6 k-points and with a Gaussian smearing of 0.25 eV. Those runs had no spin. It passed by those of the host's hops that the potential, corrected by the case's DFT results, put about 0.3 eV or more under their route's top. For some lesser hop it found only a path that stays under the route's top, and no saddle. Hops in which atoms pass from site to site in a ring round the cell were left out. Each relaxed hop was traced from end to end, in steps that move no atom by more than about 1 Å, so a short one may have no points but its ends and its top. No frequencies were calculated. Each energy is a single point on 36 k-points, with a search for lower electronic states, extrapolated from a smearing of 0.15 eV. There the program solves a few k-points and interpolates to the rest, and the search's trials take a coarser mesh. The other methods are such single points on r²SCAN's deciding structures, on 36 k-points, scaled to their own volume of Ru: PBEsol (360 eV, lengths × 0.9954) and RPBE (360 eV, lengths × 1.0116). Lengths, charges and moments are r²SCAN's. A route is a chain of hops that carries Al on without end, at least partly along the named direction, and its migration barrier is its highest point over that defect's lowest form. A guest and its vacancy or extra atom travel together, within about half the cell's width, so routes on which they part are left out. Each activation energy counts from the lowest state in its own cell, so where the boundary binds the mover it can have a higher one than the crystal and still carry more. An activation energy adds the cost of forming that defect from the lowest state of Al in the same cell, with the host's atoms taken from or given to the perfect crystal.", "known_errors": "In random cases without a gap, a second search, twice as hard and on another potential, changed the easiest direction's value by 0.03 eV on average (2% of the mean value), and by over 0.1 eV in 4 of 32, and the other direction's by 0.02 eV on average (1% of the mean value), and by over 0.1 eV in 3 of 32. In tests, mostly of metals' grain boundaries, a new search in a cell of about twice the area changed the easiest direction's value by 0.15 eV on average (8% of the mean value), and by over 0.1 eV in 7 of 12, and the other direction's by 0.13 eV on average (6% of the mean value), and by over 0.1 eV in 3 of 11. One ordered boundary or interface at 0 K isn't a real one, which is more disordered and has many routes.", "lab_check": "This sort missed its lab check, of activation energies in metals. Differences between guests in one metal were off by 0.41 eV, or 148% of their measured size. Differences between metals' self-diffusion were off by 0.50 eV, or 54% of their measured size. Most guests' measurements are of the triple product, which includes segregation, and were compared with the route's top over the guest in the perfect crystal. The median of three of our higher-energy boundaries stood for a polycrystal. Each was taken in its easiest direction, though a real polycrystal needs the harder ones too.", "clean_boundary": {"method": "r²SCAN", "crystal": "hcp", "disorientation_deg": 84.59, "energy_J_m2": 0.97, "excess_volume_A": 0.09, "work_of_separation_J_m2": 5.69, "roomiest_hole_radius_A": 1.89, "roomiest_hole_radius_in_the_bulk_A": 1.89, "repeat_in_coincidence_cells": 1, "found_by": "A search of 2,447 trials on interatomic potentials, ranked by the learned PET-MAD, varied the grains' slide, the boundary's number of atoms and its repeat, at the crystal's composition. r²SCAN relaxed the lowest candidates, and this is the lowest of those that ended soundly, or the simplest that ties with it."}, "doubts": ["Some of these results are doubtful; see the notes after them."], "in_the_perfect_crystal": [{"defect": "Al on a site", "searched": {"PET-MAD": {"starts": 5, "forms": 1}, "r²SCAN": {"forms": 1}}, "forms": [{"form": "A", "Al": {"neighbours_A": {"Ru": [2.66, 2.66, 2.67, 2.67, 2.67, 2.67, 2.72, 2.72, 2.72, 2.72, 2.72, 2.72]}, "next_atom_beyond_those_A": 3.78, "Voronoi_volume_A3": 13.8, "from_the_nearest_Ru_site_A": 0.0, "Bader_charge_e": 2.05}, "over_the_lowest_form_eV": {"r²SCAN": 0.0}}], "lowest_form_over_the_lowest_state_of_Al_here_eV": {"r²SCAN": 0.0, "PBEsol": 0.0, "RPBE": 0.0}}, {"defect": "Al in place of Ru, with one Ru vacancy", "searched": {"PET-MAD": {"starts": 40, "forms": 11, "paths": 29}, "r²SCAN": {"forms": 8, "paths": 3, "further_tops_looked_at": 2}}, "forms": [{"form": "A", "Al": {"neighbours_A": {"Ru": [2.63, 2.63, 2.67, 2.67, 2.69, 2.71, 2.71, 2.71, 2.71, 2.75, 2.76]}, "next_atom_beyond_those_A": 3.73, "Voronoi_volume_A3": 15.0, "from_the_nearest_Ru_site_A": 0.06, "Bader_charge_e": 1.97}, "emptiest_Ru_site_before_it_was_emptied": {"neighbours_A": {"Ru": [2.64, 2.64, 2.64, 2.64, 2.64, 2.64, 2.7, 2.7, 2.7, 2.7, 2.7, 2.7]}, "next_atom_beyond_those_A": 3.78, "Voronoi_volume_A3": 13.5}, "nearest_atom_to_that_site_now_A": 2.58, "Al_to_that_A": 2.58, "over_the_lowest_form_eV": {"r²SCAN": 0.0}}, {"form": "B", "Al": {"neighbours_A": {"Ru": [2.65, 2.65, 2.65, 2.65, 2.68, 2.68, 2.68, 2.73, 2.73, 2.75, 2.79]}, "next_atom_beyond_those_A": 3.73, "Voronoi_volume_A3": 15.0, "from_the_nearest_Ru_site_A": 0.04, "Bader_charge_e": 1.96}, "emptiest_Ru_site_before_it_was_emptied": {"neighbours_A": {"Ru": [2.64, 2.64, 2.64, 2.64, 2.64, 2.64, 2.7, 2.7, 2.7, 2.7, 2.7, 2.7]}, "next_atom_beyond_those_A": 3.78, "Voronoi_volume_A3": 13.5}, "nearest_atom_to_that_site_now_A": 2.61, "Al_to_that_A": 2.66, "over_the_lowest_form_eV": {"r²SCAN": 0.08}}], "lowest_form_over_the_lowest_state_of_Al_here_eV": {"r²SCAN": 2.63, "PBEsol": 2.81, "RPBE": 2.46}, "main_hops": [{"hop": 1, "between_forms": ["B", "B"], "atoms_that_move_A": [["Al", 2.62]], "Al_at_the_top": {"neighbours_A": {"Ru": [2.37, 2.44, 2.44, 2.53, 2.86, 2.86, 2.86, 2.86]}, "next_atom_beyond_those_A": 3.48, "Voronoi_volume_A3": 16.9, "Bader_charge_e": 2.01}, "top_over_its_two_ends_eV": {"r²SCAN": [0.86, 0.86]}, "top_over_the_lowest_form_eV": {"r²SCAN": 0.94}}, {"hop": 2, "between_forms": ["B", "B"], "atoms_that_move_A": [["Ru", 2.73]], "Ru_at_the_top": {"neighbours_A": {"Al": [2.4], "Ru": [2.45, 2.45, 2.56, 2.8, 2.8, 2.8, 2.81]}, "next_atom_beyond_those_A": 3.44, "Voronoi_volume_A3": 16.8, "Bader_charge_e": -0.35}, "top_over_its_two_ends_eV": {"r²SCAN": [2.04, 2.04]}, "top_over_the_lowest_form_eV": {"r²SCAN": 2.12}}, {"hop": 3, "between_forms": ["A", "B"], "atoms_that_move_A": [["Ru", 2.63]], "Ru_at_the_top": {"neighbours_A": {"Ru": [2.42, 2.47, 2.47], "Al": [2.46]}, "next_atom_beyond_those_A": 2.91, "Voronoi_volume_A3": 17.3, "Bader_charge_e": -0.31}, "top_over_its_two_ends_eV": {"r²SCAN": [2.12, 2.04]}, "top_over_the_lowest_form_eV": {"r²SCAN": 2.12}}], "lowest_route_in_any_direction": {"hops_in_a_repeat": 5, "repeat_A": 2.7, "highest_hop": 3, "migration_barrier_eV": {"r²SCAN": 2.12, "PBEsol": 2.23, "RPBE": 1.97}}}, {"defect": "Al as an interstitial, or on a site beside an interstitial Ru atom", "not_calculated": "The learned potential put this defect's forms, and any routes that it found, over 1 eV above another's."}], "at_the_boundary": [{"defect": "Al on a site", "searched": {"PET-MAD": {"starts": 22, "forms": 6}, "r²SCAN": {"forms": 2}}, "forms": [{"form": "A", "Al": {"height_A": 0.0, "neighbours_A": {"Ru": [2.54, 2.54, 2.54, 2.54, 2.6, 2.6, 2.6, 2.6, 2.67, 2.76, 2.76]}, "next_atom_beyond_those_A": 3.5, "Voronoi_volume_A3": 13.0, "from_the_nearest_Ru_site_A": 0.08, "Bader_charge_e": 2.12}, "over_the_lowest_form_eV": {"r²SCAN": 0.0}}], "lowest_form_over_the_lowest_state_of_Al_here_eV": {"r²SCAN": 0.0, "PBEsol": 0.0, "RPBE": 0.0}}, {"defect": "Al in place of Ru, with one Ru vacancy", "searched": {"PET-MAD": {"starts": 122, "forms": 108, "paths": 334}, "r²SCAN": {"forms": 15, "paths": 14, "further_tops_looked_at": 7}}, "forms": [{"form": "A", "Al": {"height_A": 0.0, "neighbours_A": {"Ru": [2.51, 2.51, 2.55, 2.55, 2.57, 2.57, 2.6, 2.6, 2.66, 2.81]}, "next_atom_beyond_those_A": 3.47, "Voronoi_volume_A3": 13.4, "from_the_nearest_Ru_site_A": 0.09, "Bader_charge_e": 2.06}, "emptiest_Ru_site_before_it_was_emptied": {"height_A": 0.0, "neighbours_A": {"Ru": [2.53, 2.53, 2.53, 2.53, 2.59, 2.64, 2.64, 2.64, 2.64, 2.7, 2.7]}, "next_atom_beyond_those_A": 3.55, "Voronoi_volume_A3": 12.9}, "nearest_atom_to_that_site_now_A": 2.41, "Al_to_that_A": 2.68, "over_the_lowest_form_eV": {"r²SCAN": 0.0}}, {"form": "B", "Al": {"height_A": 1.97, "neighbours_A": {"Ru": [2.47, 2.53, 2.55, 2.56, 2.57, 2.7, 2.71, 2.73, 2.95, 2.98, 2.98]}, "next_atom_beyond_those_A": 3.51, "Voronoi_volume_A3": 14.4, "from_the_nearest_Ru_site_A": 0.09}, "emptiest_Ru_site_before_it_was_emptied": {"height_A": 1.95, "neighbours_A": {"Ru": [2.53, 2.53, 2.59, 2.6, 2.6, 2.67, 2.67, 2.7, 2.7, 2.81, 2.93, 2.93]}, "next_atom_beyond_those_A": 3.66, "Voronoi_volume_A3": 13.6}, "nearest_atom_to_that_site_now_A": 2.37, "Al_to_that_A": 2.74, "over_the_lowest_form_eV": {"r²SCAN": 0.9}}, {"form": "C", "Al": {"height_A": 1.35, "neighbours_A": {"Ru": [2.52, 2.6, 2.63, 2.68, 2.72, 2.72, 2.78, 2.78, 2.81, 2.81, 2.87]}, "next_atom_beyond_those_A": 3.48, "Voronoi_volume_A3": 15.2, "from_the_nearest_Ru_site_A": 0.39, "Bader_charge_e": 1.92}, "emptiest_Ru_site_before_it_was_emptied": {"height_A": 2.92, "neighbours_A": {"Ru": [2.6, 2.6, 2.63, 2.63, 2.63, 2.65, 2.65, 2.7, 2.7, 2.74, 2.74, 2.94]}, "next_atom_beyond_those_A": 3.77, "Voronoi_volume_A3": 13.6}, "nearest_atom_to_that_site_now_A": 2.28, "Al_to_that_A": 2.37, "over_the_lowest_form_eV": {"r²SCAN": 1.0}}, {"form": "D", "Al": {"height_A": 1.3, "neighbours_A": {"Ru": [2.55, 2.57, 2.6, 2.64, 2.65, 2.7, 2.72, 2.74, 2.77, 2.77, 3.0]}, "next_atom_beyond_those_A": 3.47, "Voronoi_volume_A3": 14.6, "from_the_nearest_Ru_site_A": 0.13, "Bader_charge_e": 1.95}, "emptiest_Ru_site_before_it_was_emptied": {"height_A": 1.31, "neighbours_A": {"Ru": [2.62, 2.64, 2.64, 2.65, 2.65, 2.67, 2.67, 2.7, 2.7, 2.71, 2.71, 2.81]}, "next_atom_beyond_those_A": 3.66, "Voronoi_volume_A3": 13.6}, "nearest_atom_to_that_site_now_A": 2.46, "Al_to_that_A": 2.71, "over_the_lowest_form_eV": {"r²SCAN": 1.12}}, {"form": "E", "Al": {"height_A": 2.84, "neighbours_A": {"Ru": [2.55, 2.59, 2.62, 2.64, 2.66, 2.71, 2.71, 2.76, 2.83, 2.86, 2.99]}, "next_atom_beyond_those_A": 3.7, "Voronoi_volume_A3": 15.4, "from_the_nearest_Ru_site_A": 0.12, "Bader_charge_e": 1.95}, "emptiest_Ru_site_before_it_was_emptied": {"height_A": 1.31, "neighbours_A": {"Ru": [2.62, 2.64, 2.64, 2.65, 2.65, 2.67, 2.67, 2.7, 2.7, 2.71, 2.71, 2.81]}, "next_atom_beyond_those_A": 3.66, "Voronoi_volume_A3": 13.6}, "nearest_atom_to_that_site_now_A": 2.5, "Al_to_that_A": 2.53, "over_the_lowest_form_eV": {"r²SCAN": 1.22}}], "lowest_form_over_the_lowest_state_of_Al_here_eV": {"r²SCAN": 1.38, "PBEsol": 1.5, "RPBE": 1.31}, "main_hops": [{"hop": 1, "between_forms": ["C", "E"], "atoms_that_move_A": [["Al", 2.25]], "Al_at_the_top": {"height_A": 2.19, "neighbours_A": {"Ru": [2.38, 2.4, 2.49, 2.51, 2.74, 2.9, 2.97]}, "next_atom_beyond_those_A": 3.12, "Voronoi_volume_A3": 16.6, "Bader_charge_e": 1.98}, "top_over_its_two_ends_eV": {"r²SCAN": [0.76, 0.54]}, "top_over_the_lowest_form_eV": {"r²SCAN": 1.76}}, {"hop": 2, "between_forms": ["B", "one that isn't listed"], "atoms_that_move_A": [["Ru", 2.27]], "Ru_at_the_top": {"height_A": 0.97, "neighbours_A": {"Al": [2.39], "Ru": [2.46, 2.52, 2.55]}, "next_atom_beyond_those_A": 2.82, "Voronoi_volume_A3": 16.8, "Bader_charge_e": -0.4}, "top_over_the_lowest_form_eV": {"r²SCAN": 2.2}}, {"hop": 3, "between_forms": ["B", "B"], "atoms_that_move_A": [["Al", 2.77]], "Al_at_the_top": {"height_A": 2.08, "neighbours_A": {"Ru": [2.31, 2.33, 2.38]}, "next_atom_beyond_those_A": 2.77, "Voronoi_volume_A3": 17.0, "Bader_charge_e": 1.98}, "top_over_its_two_ends_eV": {"r²SCAN": [1.31, 1.31]}, "top_over_the_lowest_form_eV": {"r²SCAN": 2.21}}, {"hop": 4, "between_forms": ["one that isn't listed", "one that isn't listed"], "atoms_that_move_A": [["Ru", 2.37]], "Ru_at_the_top": {"height_A": 2.29, "neighbours_A": {"Ru": [2.41, 2.48, 2.51], "Al": [2.44]}, "next_atom_beyond_those_A": 2.81, "Voronoi_volume_A3": 16.5, "Bader_charge_e": -0.26}, "top_over_the_lowest_form_eV": {"r²SCAN": 2.51}}, {"hop": 5, "between_forms": ["C", "D"], "atoms_that_move_A": [["Ru", 2.37]], "Ru_at_the_top": {"height_A": 2.13, "neighbours_A": {"Al": [2.44], "Ru": [2.47, 2.52, 2.56, 2.61]}, "next_atom_beyond_those_A": 2.9, "Voronoi_volume_A3": 16.7, "Bader_charge_e": -0.37}, "top_over_its_two_ends_eV": {"r²SCAN": [1.61, 1.5]}, "top_over_the_lowest_form_eV": {"r²SCAN": 2.62}}], "lowest_route_along_[1-210]": {"hops_in_a_repeat": 8, "repeat_A": {"[1-210]": 2.7, "[10-1-1]": 0.0}, "highest_hop": 3, "migration_barrier_eV": {"r²SCAN": 2.21, "PBEsol": 2.27, "RPBE": 2.03}}, "lowest_route_along_[10-1-1]": {"hops_in_a_repeat": 14, "repeat_A": {"[1-210]": 0.0, "[10-1-1]": 6.33}, "highest_hop": 5, "migration_barrier_eV": {"r²SCAN": 2.62, "PBEsol": 2.7, "RPBE": 2.41}}}, {"defect": "Al as an interstitial, or on a site beside an interstitial Ru atom", "searched": {"PET-MAD": {"starts": 145, "forms": 41, "paths": 941}, "r²SCAN": {"forms": 17, "paths": 12, "further_tops_looked_at": 11}}, "forms": [{"form": "A", "Al": {"height_A": 0.63, "neighbours_A": {"Ru": [2.26, 2.38, 2.39, 2.44, 2.52, 2.7, 2.77, 2.84, 2.89]}, "next_atom_beyond_those_A": 3.21, "Voronoi_volume_A3": 13.3, "from_the_nearest_Ru_site_A": 0.83, "Bader_charge_e": 2.09}, "Ru_atom_farthest_off_a_site": {"height_A": 0.63, "neighbours_A": {"Ru": [2.25, 2.33, 2.46, 2.7, 2.75, 2.76, 2.77], "Al": [2.26]}, "next_atom_beyond_those_A": 2.96, "Voronoi_volume_A3": 13.1, "from_the_nearest_Ru_site_A": 1.48}, "Al_to_that_A": 2.26, "host_atoms_well_off_their_sites": 1, "over_the_lowest_form_eV": {"r²SCAN": 0.0}}, {"form": "B", "Al": {"height_A": 0.92, "neighbours_A": {"Ru": [2.21, 2.3, 2.36, 2.37, 2.39]}, "next_atom_beyond_those_A": 2.77, "Voronoi_volume_A3": 12.6, "from_the_nearest_Ru_site_A": 1.22, "Bader_charge_e": 2.08}, "host_atoms_well_off_their_sites": 1, "over_the_lowest_form_eV": {"r²SCAN": 0.02}}, {"form": "C", "Al": {"height_A": 2.28, "neighbours_A": {"Ru": [2.28, 2.43, 2.43, 2.46, 2.58, 2.68, 2.69, 2.73, 2.73, 2.8, 2.8]}, "next_atom_beyond_those_A": 3.59, "Voronoi_volume_A3": 12.5, "from_the_nearest_Ru_site_A": 0.49, "Bader_charge_e": 2.15}, "Ru_atom_farthest_off_a_site": {"height_A": 0.76, "neighbours_A": {"Ru": [2.26, 2.26, 2.51, 2.69, 2.7, 2.7, 2.71], "Al": [2.28]}, "next_atom_beyond_those_A": 3.04, "Voronoi_volume_A3": 12.9, "from_the_nearest_Ru_site_A": 1.58}, "Al_to_that_A": 2.28, "host_atoms_well_off_their_sites": 1, "over_the_lowest_form_eV": {"r²SCAN": 0.09}}, {"form": "D", "Al": {"height_A": 1.37, "neighbours_A": {"Ru": [2.66, 2.67, 2.67, 2.7, 2.7, 2.7, 2.71, 2.73, 2.75, 2.82, 2.82, 2.88]}, "next_atom_beyond_those_A": 3.42, "Voronoi_volume_A3": 14.6, "from_the_nearest_Ru_site_A": 0.07, "Bader_charge_e": 1.99}, "Ru_atom_farthest_off_a_site": {"height_A": 0.63, "neighbours_A": {"Ru": [2.26, 2.27, 2.32, 2.46, 2.7, 2.74, 2.8, 2.8]}, "next_atom_beyond_those_A": 2.96, "Voronoi_volume_A3": 13.2, "from_the_nearest_Ru_site_A": 1.43}, "Al_to_that_A": 3.42, "host_atoms_well_off_their_sites": 2, "over_the_lowest_form_eV": {"r²SCAN": 0.43}}, {"form": "E", "Al": {"height_A": 1.6, "neighbours_A": {"Ru": [2.42, 2.54, 2.54, 2.58, 2.59, 2.6, 2.67, 2.68, 2.78, 2.87, 2.92, 3.13]}, "next_atom_beyond_those_A": 3.65, "Voronoi_volume_A3": 13.4, "from_the_nearest_Ru_site_A": 0.8, "Bader_charge_e": 2.08}, "Ru_atom_farthest_off_a_site": {"height_A": 3.76, "neighbours_A": {"Ru": [2.26, 2.28, 2.33, 2.47, 2.63, 2.66, 2.72, 2.73]}, "next_atom_beyond_those_A": 2.89, "Voronoi_volume_A3": 12.8, "from_the_nearest_Ru_site_A": 1.36}, "Al_to_that_A": 4.36, "host_atoms_well_off_their_sites": 3, "over_the_lowest_form_eV": {"r²SCAN": 0.57}}, {"form": "F", "Al": {"height_A": 1.15, "neighbours_A": {"Ru": [2.59, 2.59, 2.65, 2.66, 2.66, 2.68, 2.68, 2.73, 2.74, 2.89, 2.9, 2.9, 3.04]}, "next_atom_beyond_those_A": 3.61, "Voronoi_volume_A3": 14.1, "from_the_nearest_Ru_site_A": 0.38, "Bader_charge_e": 2.06}, "Ru_atom_farthest_off_a_site": {"height_A": 3.76, "neighbours_A": {"Ru": [2.25, 2.26, 2.33, 2.47, 2.67, 2.67, 2.73, 2.73]}, "next_atom_beyond_those_A": 2.89, "Voronoi_volume_A3": 12.8, "from_the_nearest_Ru_site_A": 1.39}, "Al_to_that_A": 2.89, "host_atoms_well_off_their_sites": 3, "over_the_lowest_form_eV": {"r²SCAN": 0.7}}], "lowest_form_over_the_lowest_state_of_Al_here_eV": {"r²SCAN": 3.83, "PBEsol": 4.05, "RPBE": 3.58}, "main_hops": [{"hop": 1, "between_forms": ["B", "B"], "atoms_that_move_A": [["Al", 1.61], ["Ru", 1.3]], "Al_at_the_top": {"height_A": 1.2, "neighbours_A": {"Ru": [2.12, 2.18, 2.4, 2.4, 2.53, 2.53]}, "next_atom_beyond_those_A": 2.69, "Voronoi_volume_A3": 12.0, "Bader_charge_e": 2.09}, "top_over_its_two_ends_eV": {"r²SCAN": [0.57, 0.57]}, "top_over_the_lowest_form_eV": {"r²SCAN": 0.59}}, {"hop": 2, "between_forms": ["E", "B"], "atoms_that_move_A": [["Ru", 1.4], ["Ru", 1.3], ["Al", 1.23], ["Ru", 1.13]], "Al_at_the_top": {"height_A": 1.51, "neighbours_A": {"Ru": [2.31, 2.47, 2.47, 2.52, 2.52, 2.56, 2.7, 2.74, 2.79, 2.87, 3.07]}, "next_atom_beyond_those_A": 3.54, "Voronoi_volume_A3": 13.0, "Bader_charge_e": 2.11}, "top_over_its_two_ends_eV": {"r²SCAN": [0.43, 0.98]}, "top_over_the_lowest_form_eV": {"r²SCAN": 1.0}}, {"hop": 3, "between_forms": ["one that isn't listed", "E"], "atoms_that_move_A": [["Ru", 1.3], ["Ru", 0.93]], "Ru_at_the_top": {"height_A": 3.19, "neighbours_A": {"Ru": [2.27, 2.33, 2.5, 2.59, 2.62, 2.69, 2.74]}, "next_atom_beyond_those_A": 2.97, "Voronoi_volume_A3": 14.2, "Bader_charge_e": 0.01}, "top_over_the_lowest_form_eV": {"r²SCAN": 1.52}}, {"hop": 4, "between_forms": ["D", "F"], "atoms_that_move_A": [["Ru", 1.84], ["Ru", 1.8], ["Ru", 1.36], ["Ru", 1.22], ["Ru", 1.1]], "Ru_at_the_top": {"height_A": 1.97, "neighbours_A": {"Ru": [2.25, 2.25, 2.41, 2.47, 2.51, 2.71], "Al": [2.73]}, "next_atom_beyond_those_A": 2.91, "Voronoi_volume_A3": 13.0, "Bader_charge_e": -0.19}, "top_over_its_two_ends_eV": {"r²SCAN": [1.15, 0.89]}, "top_over_the_lowest_form_eV": {"r²SCAN": 1.59}}], "lowest_route_along_[1-210]": {"hops_in_a_repeat": 2, "repeat_A": {"[1-210]": 2.7, "[10-1-1]": 0.0}, "highest_hop": 1, "migration_barrier_eV": {"r²SCAN": 0.59, "PBEsol": 0.55, "RPBE": 0.57}}, "lowest_route_along_[10-1-1]": {"highest_hop": 4, "migration_barrier_eV": {"r²SCAN": 1.59, "PBEsol": 1.67, "RPBE": 1.45}}}], "result": {"in the perfect crystal": {"carried_in_r²SCAN_by": "Al in place of Ru, with one Ru vacancy", "activation_energy_eV": {"r²SCAN": 4.75, "PBEsol": 5.04, "RPBE": 4.43}}, "along [1-210]": {"carried_in_r²SCAN_by": "Al in place of Ru, with one Ru vacancy", "activation_energy_eV": {"r²SCAN": 3.6, "PBEsol": 3.78, "RPBE": 3.35}}, "along [10-1-1]": {"carried_in_r²SCAN_by": "Al in place of Ru, with one Ru vacancy", "activation_energy_eV": {"r²SCAN": 4.0, "PBEsol": 4.2, "RPBE": 3.72}}, "segregation_energy_eV_negative_if_bound": {"r²SCAN": -0.59, "PBEsol": -0.61, "RPBE": -0.54}, "easiest_top_over_the_lowest_state_in_the_perfect_crystal_eV": {"r²SCAN": 3.0, "PBEsol": 3.17, "RPBE": 2.81}, "easiest_direction_less_the_perfect_crystal_eV": {"r²SCAN": -1.16, "PBEsol": -1.26, "RPBE": -1.09}, "agreement": "The methods agree on the sign. In r²SCAN, PBEsol and RPBE the activation energy is lower along the boundary. They span 0.17 eV, or 13% of the largest.", "with_the_segregation_energy_counted": {"about": "That difference plus the segregation energy is the change in the activation energy of the flux of Al, while it's dilute and in equilibrium with the perfect crystal. A strongly bound one soon fills its sites, and then gains less.", "easiest_direction_less_the_perfect_crystal_eV": {"r²SCAN": -1.75, "PBEsol": -1.87, "RPBE": -1.62}, "agreement": "The methods agree on the sign. In r²SCAN, PBEsol and RPBE that flux has a lower activation energy along the boundary. They span 0.25 eV, or 13% of the largest."}, "log10_rates": {"about": "The common logarithm of (kT/h) exp(−E/kT), per second, with that activation energy as E. The prefactor is assumed, and entropies and correlation are left out, so it may be off by a few powers of ten.", "at_100_C": {"easiest direction": {"r²SCAN": -35.7, "PBEsol": -38.2, "RPBE": -32.4, "spread": 5.8}, "perfect crystal": {"r²SCAN": -51.3, "PBEsol": -55.2, "RPBE": -46.9, "spread": 8.3}}, "at_400_C": {"easiest direction": {"r²SCAN": -13.8, "PBEsol": -15.2, "RPBE": -11.9, "spread": 3.3}, "perfect crystal": {"r²SCAN": -22.4, "PBEsol": -24.6, "RPBE": -20.0, "spread": 4.6}}}}, "structures": {"of": "Al in place of Ru, with one Ru vacancy, at the boundary, relaxed in r²SCAN", "cell_A": [[5.4082, 6.3328, 0.0], [-5.4082, 6.3328, 0.0], [0.0, 0.0, 25.3881]], "boundary_at_z_A": 12.69, "symbols": "Ru Ru Ru Ru Ru Ru Ru Ru Ru Ru Ru Ru Ru Ru Ru Ru Ru Ru Ru Ru Ru Ru Ru Ru Ru Ru Ru Ru Ru Ru Ru Ru Ru Ru Ru Ru Ru Ru Ru Ru Ru Ru Ru Ru Ru Ru Ru Ru Ru Ru Ru Ru Ru Ru Ru Ru Ru Ru Ru Ru Ru Ru Ru Ru Ru Ru Ru Ru Ru Ru Ru Ru Ru Ru Ru Ru Ru Ru Ru Ru Ru Ru Ru Ru Ru Ru Ru Ru Ru Ru Ru Ru Ru Ru Ru Ru Ru Ru Ru Ru Ru Ru Ru Ru Ru Ru Ru Ru Ru Ru Ru Ru Ru Ru Ru Ru Ru Ru Ru Ru Ru Ru Ru Ru Ru Ru Al", "lowest_form_A": [[-2.7, 10.18, 0.0], [-2.7, 7.59, 0.0], [-1.35, 12.03, 1.31], [-1.35, 9.3, 1.95], [-1.35, 9.3, 23.44], [-1.35, 12.03, 24.08], [0.0, 3.85, 0.0], [0.0, 1.26, 0.0], [1.35, 5.7, 1.31], [1.35, 2.97, 1.95], [1.35, 2.97, 23.44], [1.35, 5.7, 24.08], [0.0, 10.18, 0.0], [0.0, 7.59, 0.0], [1.35, 12.03, 1.31], [1.35, 9.3, 1.95], [1.35, 9.3, 23.44], [1.35, 12.03, 24.08], [2.7, 10.18, 0.0], [2.7, 7.59, 0.0], [4.06, 12.03, 1.31], [4.06, 9.3, 1.95], [4.06, 9.3, 23.44], [4.06, 12.03, 24.08], [-2.7, 7.3, 2.94], [-2.7, 11.05, 3.46], [-1.35, 9.06, 4.55], [-1.35, 6.48, 5.04], [-2.7, 10.79, 6.12], [-2.7, 8.2, 6.66], [-1.36, 12.52, 7.7], [-1.35, 9.93, 8.19], [-2.7, 7.93, 9.32], [-2.7, 11.68, 9.85], [-1.35, 9.69, 10.78], [-1.34, 6.97, 11.38], [-2.72, 11.39, 12.7], [-1.34, 6.97, 14.01], [-1.35, 9.7, 14.61], [-2.7, 11.68, 15.54], [-2.7, 7.93, 16.07], [-1.35, 9.93, 17.2], [-1.36, 12.52, 17.69], [-2.7, 8.2, 18.73], [-2.7, 10.79, 19.27], [-1.35, 6.48, 20.34], [-1.35, 9.06, 20.84], [-2.7, 11.05, 21.93], [-2.7, 7.3, 22.45], [0.0, 0.97, 2.94], [0.0, 4.72, 3.46], [1.35, 2.73, 4.55], [1.35, 0.14, 5.05], [-0.0, 4.45, 6.12], [-0.0, 1.86, 6.66], [1.36, 6.18, 7.71], [1.36, 3.6, 8.22], [0.01, 1.6, 9.32], [-0.01, 5.35, 9.83], [1.31, 3.35, 10.82], [1.34, 0.63, 11.39], [0.02, 4.96, 12.69], [1.34, 0.63, 14.0], [1.31, 3.36, 14.57], [-0.01, 5.35, 15.56], [0.01, 1.6, 16.07], [1.36, 3.6, 17.16], [1.36, 6.18, 17.68], [0.0, 1.86, 18.73], [-0.0, 4.45, 19.26], [1.35, 0.14, 20.34], [1.35, 2.73, 20.84], [0.0, 4.72, 21.92], [0.0, 0.97, 22.45], [0.0, 7.3, 2.94], [0.0, 11.05, 3.46], [1.35, 9.07, 4.54], [1.35, 6.48, 5.04], [0.0, 10.8, 6.1], [0.0, 8.19, 6.65], [1.36, 12.52, 7.69], [1.35, 9.92, 8.18], [-0.01, 7.92, 9.28], [-0.0, 11.7, 9.8], [1.35, 9.71, 10.74], [1.35, 6.97, 11.39], [0.08, 8.82, 12.69], [-0.02, 11.41, 12.69], [1.35, 6.96, 14.0], [1.35, 9.71, 14.65], [-0.0, 11.7, 15.58], [-0.01, 7.92, 16.11], [1.35, 9.92, 17.21], [1.36, 12.52, 17.7], [0.0, 8.19, 18.74], [0.0, 10.8, 19.29], [1.35, 6.48, 20.34], [1.35, 9.07, 20.85], [0.0, 11.05, 21.93], [0.0, 7.3, 22.45], [2.7, 7.3, 2.94], [2.7, 11.05, 3.46], [4.06, 9.06, 4.55], [4.05, 6.48, 5.04], [2.71, 10.79, 6.1], [2.71, 8.19, 6.65], [4.06, 12.51, 7.7], [4.06, 9.93, 8.23], [2.71, 7.92, 9.29], [2.71, 11.69, 9.84], [4.11, 9.68, 10.85], [4.07, 7.01, 11.4], [2.66, 8.81, 12.69], [2.73, 11.4, 12.69], [4.07, 7.0, 13.99], [4.11, 9.68, 14.53], [2.71, 11.69, 15.56], [2.71, 7.92, 16.1], [4.06, 9.93, 17.16], [4.06, 12.51, 17.69], [2.71, 8.19, 18.74], [2.71, 10.79, 19.28], [4.06, 6.48, 20.34], [4.06, 9.06, 20.84], [2.7, 11.05, 21.93], [2.7, 7.3, 22.45], [-2.73, 8.73, 12.69]], "top_of_the_easiest_route_A": [[-2.7, 10.18, 0.0], [-2.7, 7.59, 0.0], [-1.35, 12.03, 1.31], [-1.35, 9.3, 1.95], [-1.35, 9.3, 23.44], [-1.35, 12.03, 24.08], [0.0, 3.85, 0.0], [0.0, 1.26, 0.0], [1.35, 5.7, 1.31], [1.35, 2.97, 1.95], [1.35, 2.97, 23.44], [1.35, 5.7, 24.08], [0.0, 10.18, 0.0], [0.0, 7.59, 0.0], [1.35, 12.03, 1.31], [1.35, 9.3, 1.95], [1.35, 9.3, 23.44], [1.35, 12.03, 24.08], [2.7, 10.18, 0.0], [2.7, 7.59, 0.0], [4.06, 12.03, 1.31], [4.06, 9.3, 1.95], [4.06, 9.3, 23.44], [4.06, 12.03, 24.08], [-2.7, 7.3, 2.92], [-2.7, 11.06, 3.45], [-1.35, 9.06, 4.53], [-1.35, 6.46, 5.04], [-2.7, 10.79, 6.09], [-2.7, 8.19, 6.61], [-1.32, 12.53, 7.68], [-1.36, 9.95, 8.21], [-2.7, 7.8, 9.17], [-2.7, 11.84, 9.72], [-1.34, 6.92, 11.41], [-2.7, 8.78, 12.75], [-2.7, 11.44, 12.77], [-1.33, 6.98, 14.0], [-1.33, 9.69, 14.63], [-2.7, 11.69, 15.59], [-2.7, 7.94, 16.13], [-1.35, 9.94, 17.22], [-1.35, 12.53, 17.71], [-2.7, 8.2, 18.76], [-2.7, 10.8, 19.3], [-1.35, 6.48, 20.35], [-1.35, 9.07, 20.85], [-2.7, 11.06, 21.94], [-2.7, 7.3, 22.46], [0.0, 0.97, 2.93], [0.0, 4.72, 3.44], [1.35, 2.73, 4.53], [1.35, 0.13, 5.04], [0.01, 4.46, 6.08], [0.01, 1.87, 6.63], [1.33, 6.2, 7.69], [1.37, 3.61, 8.21], [0.01, 1.59, 9.28], [0.03, 5.32, 9.78], [1.34, 0.58, 11.41], [0.06, 2.52, 12.57], [-0.01, 5.1, 12.75], [1.34, 0.65, 14.0], [1.33, 3.36, 14.63], [0.0, 5.36, 15.61], [0.0, 1.61, 16.13], [1.36, 3.6, 17.21], [1.36, 6.19, 17.71], [0.0, 1.87, 18.76], [0.0, 4.46, 19.3], [1.35, 0.14, 20.35], [1.35, 2.74, 20.85], [0.0, 4.72, 21.94], [0.0, 0.97, 22.46], [0.0, 7.3, 2.92], [0.0, 11.06, 3.44], [1.35, 9.06, 4.54], [1.36, 6.47, 5.04], [-0.01, 10.79, 6.08], [-0.01, 8.2, 6.63], [1.34, 12.5, 7.68], [1.33, 9.92, 8.17], [-0.0, 7.92, 9.28], [-0.03, 11.65, 9.78], [1.36, 9.7, 10.73], [1.34, 6.93, 11.4], [-0.05, 8.85, 12.57], [0.01, 11.43, 12.75], [1.33, 7.02, 13.99], [1.33, 9.68, 14.6], [0.0, 11.69, 15.61], [0.0, 7.94, 16.13], [1.35, 9.93, 17.2], [1.36, 12.52, 17.71], [0.0, 8.2, 18.76], [0.0, 10.8, 19.3], [1.35, 6.48, 20.35], [1.35, 9.07, 20.85], [0.0, 11.06, 21.94], [0.0, 7.31, 22.46], [2.7, 7.31, 2.92], [2.7, 11.06, 3.45], [4.06, 9.06, 4.54], [4.05, 6.47, 5.04], [2.7, 10.79, 6.08], [2.7, 8.2, 6.62], [4.07, 12.5, 7.68], [4.08, 9.92, 8.17], [2.71, 8.0, 9.24], [2.71, 11.67, 9.78], [4.05, 9.7, 10.73], [4.08, 6.93, 11.4], [2.71, 8.81, 12.68], [2.71, 11.38, 12.71], [4.09, 7.02, 13.99], [4.08, 9.68, 14.6], [2.71, 11.67, 15.6], [2.71, 7.94, 16.12], [4.06, 9.93, 17.2], [4.05, 12.52, 17.71], [2.71, 8.2, 18.76], [2.71, 10.8, 19.3], [4.06, 6.48, 20.35], [4.06, 9.07, 20.85], [2.7, 11.06, 21.94], [2.7, 7.3, 22.46], [-2.7, 9.68, 10.62]]}, "notes_on_the_results": {"doubts": ["For Al as an interstitial, or on a site beside an interstitial Ru atom, at the boundary: its highest hop along [10-1-1] moves 5 atoms at once, by 7.3 Å in all, in a cell only 8.3 Å wide, so its barrier may depend on that width."]}, "run_times": ["search for forms and paths on the learned potential PET-MAD, 23 runs (95 to 129 atoms): 2 to 2,809 s each on 8 vCPUs (AMD EPYC, Intel Xeon).", "search for forms and paths on the learned potential PET-MAD, 2 runs (127 to 129 atoms): 1,140 to 5,131 s each on 16 vCPUs (AMD EPYC, Intel Xeon).", "force constants on the learned potential PET-MAD, from which DFT's optimiser starts, 21 runs (127 to 129 atoms): 29 to 256 s each on 8 vCPUs (AMD EPYC, Intel Xeon).", "r²SCAN relaxations of forms, paths and saddles in the DFT code, 26 runs (127 to 129 atoms): 12 to 205 s each on one H100.", "r²SCAN single point, with a search for lower electronic states, in the DFT code, 21 runs (127 to 129 atoms): 41 to 55 s each on one H100.", "PBEsol stresses of the perfect crystal, for its lattice, in the DFT code (2 atoms): 13 s on 16 vCPUs (AMD EPYC).", "PBEsol single point, with a search for lower electronic states, in the DFT code, 9 runs (127 to 129 atoms): 20 to 39 s each on one H100.", "RPBE stresses of the perfect crystal, for its lattice, in the DFT code (2 atoms): 13 s on 16 vCPUs (AMD EPYC).", "RPBE single point, with a search for lower electronic states, in the DFT code, 9 runs (127 to 129 atoms): 21 to 33 s each on one H100.", "r²SCAN single point, with a search for lower electronic states, in the DFT code (128 atoms): 682 s on 16 vCPUs (AMD EPYC).", "PBEsol single point, with a search for lower electronic states, in the DFT code (128 atoms): 284 s on 16 vCPUs (AMD EPYC).", "RPBE single point, with a search for lower electronic states, in the DFT code (128 atoms): 331 s on 16 vCPUs (AMD EPYC).", "r²SCAN relaxations of forms, paths and saddles in the DFT code, 12 runs (95 to 96 atoms): 205 to 770 s each on 8 vCPUs (AMD EPYC 9755, Intel Xeon Platinum 8488C).", "r²SCAN single point, with a search for lower electronic states, in the DFT code, 7 runs (95 to 96 atoms): 676 to 1,257 s each on 8 vCPUs (AMD EPYC, AMD EPYC 9755).", "PBEsol single point, with a search for lower electronic states, in the DFT code, 5 runs (95 to 96 atoms): 238 to 498 s each on 8 vCPUs (AMD EPYC, AMD EPYC 9755).", "RPBE single point, with a search for lower electronic states, in the DFT code, 5 runs (95 to 96 atoms): 251 to 616 s each on 8 vCPUs (AMD EPYC, AMD EPYC 9755)."]}